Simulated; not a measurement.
{"formula": "Mg6PdO8", "space_group": "Fm-3m", "property": "effective masses", "method": {"name": "r²SCAN without spin–orbit coupling or phonons, as the bare bands' conductivity masses, averaged over each edge's carriers at 300 K", "program": "The DFT code and BoltzTraP2 26.3.1"}, "notes": ["The distance to the next band is the least at one k-point, among the states within 0.1 eV of the edge.", "Coordinates of k are in the reciprocal axes of the conventional cell.", "The remaining notes are on the crystal's structure and ground state.", "In our tests on compounds of Rh, Ir, Pd, Pt or Au with oxygen or a halogen, the gap in r²SCAN was typically 30 to 50% narrower than HSE06's, which may itself be too wide."], "caution": "Some of these results are doubtful; see the notes after them.", "structure": {"cell": {"a": 8.429}, "sites": [["Mg", "24d", 0, 0.25, 0.25], ["Pd", "4a", 0, 0, 0], ["O", "8c", 0.25, 0.25, 0.25], ["O", "24e", 0.2377, 0, 0]], "relaxed_in": "r²SCAN", "starting_structure": "a guess, made by putting other elements into another crystal's structure, and relaxing or resizing it with learned potentials"}, "values": {"electron_mass_mₑ": 0.9, "electron_density_of_states_mass_mₑ": 1.8, "effective_density_of_conduction_states_at_300_K_per_cm3": 6.1e+19, "conduction_bottom_at": "X", "distance_to_the_next_conduction_band_eV": 0.9, "hole_mass_mₑ": 12, "hole_density_of_states_mass_mₑ": 33, "effective_density_of_valence_states_at_300_K_per_cm3": 4.8e+21, "valence_top_at": "X", "distance_to_the_next_valence_band_eV": 0.0}, "ground_state": {"method": "r²SCAN", "program": "dft", "energy_above_hull_meV_per_atom": 0, "magnetic_order": "none"}, "notes_on_the_results": {"notes": ["Two bands meet at the valence top.", "HSE06 puts the valence top near k = (0.5, 0, 0), so the holes' masses may differ from these."], "on_the_method": {"known_error": "We have no test on bands as narrow as its holes', whose masses depend strongly on the functional, and whose real carriers often hop as small polarons."}}, "run_times": {"this_property": ["r²SCAN single point with band energies (15 atoms, 4×4×4 k-mesh, bands at 20 k-points): 8 s on 4 vCPUs (AMD EPYC).", "r²SCAN single point with band energies, 4 runs (15 atoms, 4×4×4 k-mesh): from 5 s (bands at 114 k-points) to 11 s (bands at 320 k-points) on 16 vCPUs (AMD EPYC), summing to 29 s.", "BoltzTraP2, band interpolation and Boltzmann transport (15 atoms, 7 bands, 218 irreducible k-points): 6 s on 4 vCPUs (AMD EPYC).", "Together these used 8.7 vCPU-minutes."]}}